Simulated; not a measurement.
{"property": "migration barrier, by several methods", "host": "Si", "host_structure": "diamond-cubic", "defect": "interstitial Na", "charge": 1, "unpaired_electrons": 0, "definition": "The highest point of the lowest path that was found on which the guest can travel without end in at least one direction, counted from the defect's lowest form (a form is a relaxed local minimum), at a fixed charge and spin. As for diffusion in equilibrium, the path needn't pass through that form, though a guest that starts there has to get out of it first. The guest may take a host atom's site while that atom stays beside it (within 3.3 Å for the lowest form, unless the path has a lower one, and about 4.7 Å on the way, or 0.3 Å more in the larger cell). It leaves out the energy to form the defect, and any trapping at others. That path is r²SCAN's, for travel in all three dimensions. Only this charge was tried. It needn't be the stable one at a given Fermi level.", "in_every_method": "The structures are r²SCAN's, in fixed supercells on the host's r²SCAN lattice, and the other methods' values are at those. A method shares the doubts of those that it builds on. There is no zero-point, thermal or spin–orbit term, and the two functionals have no added dispersion term. The values are for supercells with no spin polarisation, and a state with opposite moments on two parts of the defect can be lower. A charged cell has a uniform background, and no correction, which would nearly cancel in a barrier.", "check_against_measurements": "The measured barriers were of guests and vacancies, mostly in silicon, all under 2.1 eV, and none of a halogen. RPA+ and CCSD(T) came no nearer than r²SCAN. The search can miss a lower form or path, which no later method would mend, and a measured barrier can include trapping or be along a harder direction.", "methods": [{"method": "r²SCAN", "program": "dft", "how": "Plane-wave PAW DFT, on the host's r²SCAN lattice, with the supercell fixed and all atoms free. Forms were relaxed from many starts and joined by climbing-image elastic bands, in r²SCAN at 420 eV, in 64 sites with 2×2×2 k-points. The search then went on from its low forms and hops in 216 sites with one mean-value k-point. In all it took 31 relaxations and 9 bands in r²SCAN. r²SCAN's barrier is from single points on the deciding structures, at 520 eV with 2×2×2 k-points. Those runs were made earlier, and aren't among the times below.", "known_error": "It missed 20 measured barriers in covalent semiconductors by 0.11 eV on average (at worst 0.75 too low).", "barrier_eV": 1.2}, {"method": "HSE06", "program": "dft", "how": "r²SCAN's value, plus the change from r²SCAN to HSE06 in self-consistent single points, in 64 sites at 520 eV with 2×2×2 k-points.", "known_error": "It missed 20 measured barriers in covalent semiconductors by 0.14 eV on average (at worst 0.76 too low).", "barrier_eV": 1.18}, {"method": "RPA+ on r²SCAN's orbitals", "program": "dft", "how": "r²SCAN's value, plus the change from r²SCAN to exact exchange with random-phase correlation and a local short-range correction, evaluated once on r²SCAN's orbitals. That is for the whole cell of 64 sites at 500 eV, without the cores' correlation, at the one k-point (½, ½, 0).", "known_error": "It missed 19 measured barriers in covalent semiconductors by 0.11 eV on average (at worst 0.78 too low). Another k-point moved its change by up to 0.24 eV in a test with a small gap, and by 0.03 or less in four others.", "barrier_eV": 1.19, "each_run_with_its_scf": ["10.9 minutes on 32 vCPUs, with 13 GiB", "9.6 minutes on 32 vCPUs, with 13 GiB"]}, {"method": "RPA+ on HSE06's orbitals", "program": "dft", "how": "HSE06's value, plus the change from HSE06 to exact exchange with random-phase correlation and a local short-range correction, evaluated once on HSE06's orbitals. That is for the whole cell of 64 sites at 500 eV, without the cores' correlation, at the one k-point (½, ½, 0).", "known_error": "It missed 20 measured barriers in covalent semiconductors by 0.11 eV on average (at worst 0.77 too low). Other k-points moved its change by up to 0.05 eV in five hops in Si and Ge.", "barrier_eV": 1.19, "each_run_with_its_scf": ["14.0 minutes on 32 vCPUs, with 18 GiB", "23.4 minutes on 32 vCPUs, with 18 GiB"]}, {"method": "CCSD(T) embedded in RPA+", "program": "dft", "how": "The value in RPA+ on HSE06's orbitals, plus the change when coupled cluster with singles, doubles and perturbative triples replaces it for 64 electrons on and around 1 Na and 10 Si, in the same cell and at the same k-point. It keeps about 8 to 11 virtual natural orbitals for each occupied one, with an MP2 correction for more. The rest of the crystal stays in RPA+.", "known_error": "It missed 20 measured barriers in covalent semiconductors by 0.11 eV on average (at worst 0.73 too low). A larger region or more virtual orbitals moved it by up to 0.03 eV in five simple closed-shell hops.", "barrier_eV": 1.21, "each_run_with_its_scf_and_rpa": ["38.1 minutes on 32 vCPUs, with 42 GiB", "32.3 minutes on 32 vCPUs, with 42 GiB"]}], "warnings_in_those_runs": {"correlation_precision": "With these settings, the correlated method runs partly below double precision."}, "structures": {"about": "r²SCAN's places in the smaller cell, in Å, of the atoms near the change, at the minimum and then at the saddle, where like atoms are paired by nearness. The saddle needn't lie beside the minimum, so the arrows needn't show a single hop, and an atom's periodic image may be nearer to the guest than the place that is shown. A star marks CCSD(T)'s region.", "unit_cell_ang": [[5.444, 0.0, 0.0], [0.0, 5.444, 0.0], [0.0, 0.0, 5.444]], "supercell_ang": [[0.0, -10.888, 0.0], [-10.888, 0.0, 0.0], [0.0, 0.0, -10.888]], "atoms": ["Na* 0.00 0.00 0.00 → -0.68 0.68 0.68", "Si* 0.00 2.77 0.00 → 0.09 2.88 -0.09", "Si* -1.44 1.44 -1.44 → -1.45 1.45 -1.52", "Si* -2.77 0.00 0.00 → -2.88 -0.09 -0.09", "Si* 1.44 1.44 1.44 → 1.52 1.45 1.45", "Si* 0.00 0.00 2.77 → 0.09 -0.09 2.88", "Si* -1.44 -1.44 1.44 → -1.45 -1.52 1.45", "Si* 1.44 -1.44 -1.44 → 1.32 -1.32 -1.32", "Si* 0.00 0.00 -2.77 → -0.02 0.02 -2.74", "Si* 2.77 0.00 0.00 → 2.74 0.02 0.02", "Si* 0.00 -2.77 0.00 → -0.02 -2.74 0.02"]}, "run_times": ["r²SCAN single point, in the DFT code, 2 runs (65 atoms): 14 s each on 16 vCPUs (AMD EPYC).", "HSE06 single point, in the DFT code, 2 runs (65 atoms): 64 to 67 s each on 16 vCPUs (AMD EPYC).", "RPA+ single point, in the DFT code, 4 runs (65 atoms): 579 to 1,404 s each on 32 vCPUs (Intel Xeon).", "CCSD(T) within RPA+ single point on HSE06's orbitals, in the DFT code, 2 runs (65 atoms): 1,938 to 2,289 s each on 32 vCPUs (AMD EPYC)."]}